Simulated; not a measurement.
{"formula": "TaRu2P", "space_group": "Pnma", "property": "plasma frequency and Fermi velocity", "method": {"name": "r²SCAN", "program": "The DFT code and BoltzTraP2 26.3.1", "known_error": "In our tests on 28 metals, its plasma frequencies missed the measured ones by 13% in the median and were mostly too high, most of all in the magnets Fe and FeSn, at 1.7 and 2.6 times the measured."}, "notes": ["BoltzTraP2 interpolated the bands from 175 irreducible k-points. The sums over the Fermi surface are at 300 K, without spin–orbit coupling. The plasma frequency is Drude's, unscreened. All electrons are taken to have one mean free path λ, which isn't calculated. Correlations that make electrons heavier are left out."], "structure": {"cell": {"a": 6.17, "b": 3.906, "c": 9.306}, "sites": [["Ta", "4c", 0.2441, 0.25, 0.1762], ["Ru", "4c", 0.3404, 0.25, 0.4787], ["Ru", "4c", 0.4519, 0.25, 0.9028], ["P", "4c", 0.0751, 0.25, 0.8326]], "relaxed_in": "r²SCAN", "starting_structure": "a guess, made by putting other elements into another crystal's structure, and relaxing or resizing it with learned potentials"}, "values": {"plasma_frequency_eV": 2.12, "rms_fermi_velocity_1e5_m_per_s": 2.87, "resistivity_times_mean_free_path_1e-16_ohm_m2": 32.3, "lowest_plasma_frequency_eV": 1.95, "highest_plasma_frequency_eV": 2.34, "resistivity_times_mean_free_path_along_best_axis_1e-16_ohm_m2": 26.6, "resistivity_times_mean_free_path_along_worst_axis_1e-16_ohm_m2": 37.9}, "ground_state": {"method": "r²SCAN", "program": "dft", "energy_above_hull_meV_per_atom": 0, "magnetic_order": "none"}, "notes_on_the_results": {"notes": ["The plasma frequency is 2.34 eV along a, 2.05 along b and 1.95 along c, with a root mean square of 2.12. On their own k-mesh, these sums have 0.29 states per eV and atom at the Fermi level.", "The resistivity times λ is 26.6 × 10⁻¹⁶ Ω m² along a, 34.7 along b and 37.9 along c, with a harmonic mean of 32.3."]}, "run_times": {"this_property": ["r²SCAN single point with band energies, 3 runs (16 atoms, 210 k-points): from 14 s (bands at 72 k-points) to 25 s (bands at 320 k-points) on 16 vCPUs (AMD EPYC), summing to 57 s.", "BoltzTraP2, band interpolation and Boltzmann transport, 2 runs (16 atoms, 8 bands): 2 s (72 irreducible k-points) and 3 s (175 irreducible k-points) on 4 vCPUs (AMD EPYC).", "Together these used 16 vCPU-minutes."]}}